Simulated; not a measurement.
{"reaction": "Si(OCH3)3(CH2CH2CH3) + cyclo[OSiH2OSiH2OSiH2] → Si(OCH3)2(CH2CH2CH3)(OSiH2OSiH2OSiH2OCH3)", "site": "cyclo[OSiH2OSiH2OSiH2] stands for a siloxane ring of three Si. The surface is silica.", "what": "Exchange, which opens the ring. It breaks Si–O and Si–O, and makes Si–O and Si–O.", "about": "In area-selective deposition, unwanted growth often starts at a few sites or flaws of the surface that should stay bare. This is one first reaction at such a site, of a precursor, a fragment of one, an inhibitor, a co-reactant or a by-product. The second reactant is a small molecule that stands for one site of a surface, and its other groups only cap the bonds that would go on into the solid. It's free in the gas, so it lacks the solid's stiffness, crowding and neighbouring sites, and a cap that bends round and binds can set a value or a trend. Each molecule is taken as a monomer, though some dimerise, as many of Al's do. The entropies and rates are those of two free molecules, so they don't give a chance of sticking to a surface. The reaction was listed by rule, so the same pair may react faster in another way, and its molecules may never have been made. A complex may be held by a cap, and needn't be the lowest. Formulas show which atoms were joined at the start, and no multiple bonds.", "method": {"program": "PySCF 2.15.1, in Gaussian basis sets with density fitting. Elements beyond Kr have scalar-relativistic core potentials, and lighter ones no relativity.", "search": "The learned potential OrbMol-v2 searched each molecule's shapes, conformers and spins. It sought the path from random guesses with the bonds half made, and by drawing the free molecules together, and followed each saddle down on both sides. Isomers of one complex are taken to interconvert freely.", "structures": "The lowest few forms of each molecule and the lowest path's saddles were relaxed in ωB97X-D3(BJ), in def2-TZVP with def2-SVP on C and H. So were that path's intermediates, and the reactants' complex and the deepest one where the potential binds them by over 34 kJ/mol, in one whole spin. That functional also gave the harmonic vibrations (by finite differences), the dipoles, the Mayer bond orders and the Hirshfeld charges, whose free atoms are spherical, spin-restricted Hartree–Fock ones.", "energies": "Single points on those structures in def2-TZVPD, with no counterpoise correction. ωB97M-V is the main method, and each molecule has the spin that is lowest in it. Open shells are unrestricted, and so is a singlet saddle, pair's complex or molecule with a partly filled d shell, where ωB97X-D3(BJ) finds that lower. Those states were tested for stability only in that functional, from which the others start. The d⁰ molecules of Cr, Ru and Os were tested too, unless a doubt says otherwise, but are taken as open shells only where all four functionals prefer that by 8 kJ/mol or more, since exact exchange favours it. Other singlet molecules are restricted and untested. r²SCAN has no exact exchange, and usually puts barriers too low. Spin–orbit coupling is left out, but for the levels of free O, OH and halogen atoms, which are from separate first-order PBE0 runs in our DFT code.", "thermal_terms": "Ideal gases at 1 bar, of rigid rotors with unscaled harmonic vibrations, each in one conformer. The entropy of modes under about 100 cm⁻¹ is damped by Grimme's formula. All the methods share these terms.", "rates": "Transition-state theory from the free reactants over each saddle, with Eckart's tunnelling. That is in series with their meeting, as hard spheres 5 Å across, and with the products' parting, by detailed balance with such a meeting (or for a single product, with its falling apart at kT/h). They're forward rates, in the limit of high pressure, with any complex in a steady state. An error of 10 kJ/mol changes one eightfold at 300 °C. The shared entropies' error can be tenfold too, and isn't in the spread."}, "known_errors": ["Against measurements on small molecules, ωB97M-V missed three of our five marks. Its reaction enthalpies are off by 7 kJ/mol on average (8%) in 27 cases with no transition metal, which passed, and by 20 (24%) in 14 with one, which missed. Its 16 rates of abstraction are off threefold on average, which passed. Its 12 other rates are off twentyfold, and their changes between like cases by 106%, which missed. The worst are its only two of transition metals: Ti(NMe2)4 with NH3 is ten million times too slow, for no known reason, and Fe(CO)4 with H2, which changes spin, 20,000 times too fast. Its 20 activation energies are off by 7 kJ/mol (42%), which missed. In that order CCSD(T), which lacks that Ti case, is off by 6%, 16%, elevenfold, eightfold and 21%. Four more cases have no calculated rate. Nearly all the rates are of silanes and germanes, and none is of Mo, W, Ru, Rh or Ir, nor of an exchange between centres, a silylation, an addition to an oxo or a transfer of O.", "In 47 random cases with a rate, most of them small, a separate search from other random starts gave one over ten times higher in 1 (2%), by 300,000 times, and over ten times lower in 2.", "DFT refines only the potential's lowest saddle for a stage, unless that fails. ", "No site's model was checked against a measurement on a surface. So a small difference between two sites may be chance."], "molecules": {"Si(OCH3)3(CH2CH2CH3)": {"spin": "singlet", "reacting_bonds": ["Si–O 1.64 Å, order 1.21"], "charges_e": ["Si +0.51"], "dipole_D": 1.36, "symmetry_number": 1}, "cyclo[OSiH2OSiH2OSiH2]": {"spin": "singlet", "reacting_bonds": ["Si–O 1.64 Å, order 1.11"], "charges_e": ["Si +0.51"], "dipole_D": 0.0, "symmetry_number": 6}, "Si(OCH3)2(CH2CH2CH3)(OSiH2OSiH2OSiH2OCH3)": {"spin": "singlet", "reacting_bonds": ["Si–O 1.64 Å, order 1.12", "Si–O 1.64 Å, order 1.14"], "charges_e": ["Si +0.53", "Si +0.46"], "dipole_D": 0.87, "symmetry_number": 1}}, "the_parted_bond_in_the_product": "Si–O 3.33 Å, order 0.00", "reaction_enthalpy_at_298_K_kJ_mol": {"ωB97M-V": -56.9, "PW6B95-D3(BJ)": -56.4, "PBE0-D3(BJ)": -55.4, "r²SCAN-D4": -56.1, "range": "1.5 kJ/mol, 3% of their mean size", "signs": "agree"}, "of_which_zero_point_kJ_mol": 4.1, "reaction_entropy_at_298_K_J_mol_K": -169.1, "ωB97M-V_reaction_free_energy_at_1_bar_kJ_mol": {"100 °C": 7.1, "200 °C": 25.0, "300 °C": 42.9, "400 °C": 60.7}, "paths": [{"whole_spin": "singlet", "tries": 290, "path": "The lowest found. A lower one may exist.", "stages": [{"saddle_between": "the reactants' complex and an intermediate with both the old and the new bonds, by descents in DFT", "imaginary_mode_cm-1": "71i", "enthalpy_over_the_free_reactants_at_298_K_kJ_mol": {"ωB97M-V": 34.9, "PW6B95-D3(BJ)": 28.3, "PBE0-D3(BJ)": 32.8, "r²SCAN-D4": 38.5, "range": "10.2 kJ/mol, 30% of their mean size", "signs": "agree"}, "of_which_zero_point_kJ_mol": 8.2, "entropy_at_298_K_J_mol_K": -214.8, "parting": ["Si–O 1.77 Å, order 0.79", "Si–O 1.76 Å, order 0.75"], "forming": ["Si–O 1.79 Å, order 0.73", "Si–O 1.98 Å, order 0.45"], "other_bonds_between_the_two": ["O–Si 2.01 Å, order 0.42"], "charge_on_the_first_reactants_atoms_e": 0.18, "structure_Å": "C 0.00 0.00 0.00; H -0.44 -0.85 0.55; H 0.84 0.38 0.60; H -0.76 0.79 -0.05; C 0.47 -0.42 -1.39; H -0.40 -0.78 -1.98; H 0.86 0.45 -1.93; C 1.54 -1.52 -1.35; H 1.17 -2.38 -0.77; H 2.43 -1.16 -0.80; Si 2.14 -2.17 -2.99; O 1.07 -3.19 -3.72; C 1.29 -4.42 -4.37; H 2.28 -4.84 -4.13; H 1.22 -4.29 -5.46; H 0.51 -5.14 -4.06; O 3.25 -3.43 -2.41; C 2.98 -4.41 -1.43; H 3.15 -4.01 -0.42; H 3.64 -5.28 -1.60; H 1.93 -4.75 -1.51; O 1.78 -0.80 -4.06; C 0.60 -0.49 -4.79; H 0.86 -0.35 -5.85; H -0.12 -1.31 -4.70; H 0.16 0.44 -4.40; O 5.23 -0.05 -4.89; Si 3.60 -0.20 -4.56; H 3.14 -0.43 -5.95; H 3.30 1.08 -3.89; O 3.76 -1.56 -3.45; Si 5.00 -2.46 -2.60; H 4.97 -2.41 -1.12; H 5.48 -3.68 -3.28; O 6.25 -1.40 -2.87; Si 6.59 -0.30 -4.02; H 7.04 0.95 -3.37; H 7.65 -0.81 -4.93"}, {"saddle_between": "an intermediate with both the old and the new bonds and the product, by descents on the potential, whose saddle is like this one", "imaginary_mode_cm-1": "74i", "enthalpy_over_the_free_reactants_at_298_K_kJ_mol": {"ωB97M-V": 32.8, "PW6B95-D3(BJ)": 25.3, "PBE0-D3(BJ)": 30.7, "r²SCAN-D4": 36.7, "range": "11.4 kJ/mol, 36% of their mean size", "signs": "agree"}, "of_which_zero_point_kJ_mol": 9.9, "entropy_at_298_K_J_mol_K": -223.3, "parting": ["Si–O 1.84 Å, order 0.67", "Si–O 1.86 Å, order 0.64"], "forming": ["Si–O 1.74 Å, order 0.82", "Si–O 1.84 Å, order 0.64"], "other_bonds_between_the_two": ["O–Si 2.10 Å, order 0.34"], "charge_on_the_first_reactants_atoms_e": 0.19, "structure_Å": "C 0.00 0.00 0.00; H -0.49 -0.86 0.48; H -0.37 0.91 0.50; H -0.33 0.03 -1.05; C 1.52 -0.11 0.10; H 1.86 -1.01 -0.44; H 1.99 0.74 -0.42; C 2.03 -0.15 1.55; H 1.72 0.76 2.09; H 1.56 -0.99 2.09; Si 3.88 -0.31 1.64; O 4.06 -2.02 1.27; C 3.19 -3.10 1.53; H 2.32 -3.08 0.87; H 2.85 -3.09 2.58; H 3.74 -4.05 1.37; O 4.58 -0.28 3.13; C 4.80 -1.38 3.98; H 3.85 -1.76 4.41; H 5.43 -1.05 4.82; H 5.30 -2.21 3.46; O 4.25 1.48 1.42; C 3.99 2.54 2.32; H 4.19 2.19 3.35; H 2.95 2.87 2.23; H 4.67 3.37 2.08; O 4.83 -0.22 0.19; Si 5.09 -1.76 -0.54; H 6.12 -2.59 0.11; H 3.90 -2.43 -1.12; O 5.85 -1.23 -1.92; Si 6.86 0.02 -2.16; H 8.27 -0.41 -2.02; H 6.62 0.58 -3.51; O 6.56 1.15 -1.02; Si 5.19 1.57 -0.16; H 4.09 1.84 -1.12; H 5.77 2.85 0.36"}], "lowest_complexes_found": [{"what": "an intermediate with both the old and the new bonds", "enthalpy_over_the_free_reactants_at_298_K_kJ_mol": {"ωB97M-V": 29.0, "PW6B95-D3(BJ)": 22.6, "PBE0-D3(BJ)": 27.7, "r²SCAN-D4": 33.0, "range": "10.4 kJ/mol, 37% of their mean size", "signs": "agree"}, "entropy_at_298_K_J_mol_K": -210.4, "parting": ["Si–O 1.78 Å, order 0.79", "Si–O 1.77 Å, order 0.74"], "forming": ["Si–O 1.77 Å, order 0.76", "Si–O 1.98 Å, order 0.46"], "other_bonds_between_the_two": ["O–Si 2.02 Å, order 0.41"], "charge_on_the_first_reactants_atoms_e": 0.17}]}], "rates": {"°C": [100, 200, 300, 400], "log10_rate_constant_cm3_per_molecule_and_s": {"ωB97M-V": [-22.8, -21.6, -20.7, -20.1], "PW6B95-D3(BJ)": [-21.8, -20.8, -20.1, -19.5], "PBE0-D3(BJ)": [-22.5, -21.3, -20.5, -19.9], "r²SCAN-D4": [-23.4, -22.0, -21.1, -20.4], "range": [1.6, 1.2, 1.0, 0.9]}, "ωB97M-V_log10_chance_per_collision": [-13.2, -12.0, -11.2, -10.6], "ωB97M-V_limited_at_300_°C_by": "a saddle", "ωB97M-V_tunnelling_factor_at_the_highest_saddle": [1.0, 1.0, 1.0, 1.0]}, "doubts": ["Some of these results are doubtful; see the notes after them."], "notes_on_the_results": {"doubts": ["The highest saddle is also held by another of the model's groups (O–Si 2.01 Å, order 0.42). Unless that is a neighbouring group of the site itself, a surface may not offer it, so the saddle may lie too low.", "DFT didn't confirm the potential's lowest saddle for a stage of the singlet path, so the one given is from its next, which was up to 39 kJ/mol higher."]}, "run_times": ["search over shapes, conformers and spins, with the learned potential OrbMol-v2, 2 runs (26 to 38 atoms): 118 to 977 s each on 16 vCPUs (AMD EPYC).", "ωB97X-D3(BJ) relaxations and vibrations, and single points in four functionals, in PySCF, 2 runs (12 to 26 atoms): 376 to 1,726 s each on 8 vCPUs (AMD EPYC).", "search over shapes, conformers and spins, with the learned potential OrbMol-v2 (12 atoms): 23 s on 4 vCPUs (Intel Xeon).", "ωB97X-D3(BJ) relaxations and vibrations, and single points in four functionals, in PySCF (38 atoms): 6,008 s on 32 vCPUs (AMD EPYC).", "search for a reaction's path, with the learned potential OrbMol-v2, 2 runs (38 atoms): 2,641 to 3,082 s each on 16 vCPUs (Intel Xeon).", "ωB97X-D3(BJ) saddle search and vibrations, and single points in four functionals, in PySCF, 2 runs (38 atoms): 10,583 to 32,223 s each on 32 vCPUs (AMD EPYC).", "ωB97X-D3(BJ) relaxation of a complex, its vibrations, and single points in four functionals, in PySCF (38 atoms): 7,782 s on 32 vCPUs (Intel Xeon)."]}